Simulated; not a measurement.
{"series": "On metals with an adatom, a metal atom takes 3 hfac", "what_changes": "the surface", "about": "These values are gathered from the members' own records, and the series may have further members that aren't given here. A pair of members is compared in the methods that have both. The methods disagree on it if two put it in opposite orders, each by more than any stated margin, and it's otherwise too close to tell if one is within that margin. Signs are counted likewise. A percentage is null where the mean size is within the margin. Agreement between methods doesn't show that they're right.", "quantities": [{"quantity": "the energy to take up the last ligand from its acid, in eV", "methods_and_checks": ["A model of a step in thermal atomic layer etching. Materials and reagents are varied systematically, so this pair needn't be a known or workable etch. Each value is the energy of its equation's right side less the left, so a large positive one is a very unfavourable step. What isn't in square brackets is a gas. Each gas is the one written molecule, though some would condense or form dimers, as those of Al and Ga do strongly. Plane-wave PAW DFT, with no zero-point terms. Learned potentials proposed the structures, r²SCAN+rVV10 converged them, and any other method is a single point on those. RPBE has no dispersion term, so can put a state that dispersion binds, as it does a large adsorbed molecule, far too high. This sort of step hasn't been checked against measurements on surfaces."], "members": [{"member": "Ir(111) with an adatom", "note": "[Ir with 2 hfac] + Hhfac → [Ir with 3 hfac] + 0.5 H₂. A ligand's carbon atoms bond to the terrace. hfac is hexafluoroacetylacetonate. Its own record lists a doubt.", "r²SCAN+rVV10": -0.87, "rev-vdW-DF2": -0.37}, {"member": "Mo(110) with an adatom", "note": "[Mo with 2 hfac] + Hhfac → [Mo with 3 hfac] + 0.5 H₂. A ligand's carbon atoms bond to the terrace. The surface has reduced one hfac or more, by their Bader charges. hfac is hexafluoroacetylacetonate. By a learned potential, the surface with 3 hfac on its Mo atom is metastable by about 5.5 eV. Its own record lists a doubt.", "r²SCAN+rVV10": -3.08, "rev-vdW-DF2": -2.55, "RPBE": -0.02}, {"member": "Rh(111) with an adatom", "note": "[Rh with 2 hfac] + Hhfac → [Rh with 3 hfac] + 0.5 H₂. A ligand's carbon atoms bond to the terrace. hfac is hexafluoroacetylacetonate. By a learned potential, the surface with 3 hfac on its Rh atom is metastable by about 0.3 eV. Its own record lists a doubt.", "r²SCAN+rVV10": -0.92, "rev-vdW-DF2": -0.48, "RPBE": 0.97}, {"member": "Ru(0001) with an adatom", "note": "[Ru with 2 hfac] + Hhfac → [Ru with 3 hfac] + 0.5 H₂. A ligand's carbon atoms bond to the terrace. The surface has reduced one hfac or more, by their Bader charges. hfac is hexafluoroacetylacetonate. Its own record lists a doubt.", "r²SCAN+rVV10": -1.61, "rev-vdW-DF2": -1.17, "RPBE": 0.42}]}, {"quantity": "the energy for the atom to leave with its ligands, in eV", "methods_and_checks": ["A model of a step in thermal atomic layer etching. Materials and reagents are varied systematically, so this pair needn't be a known or workable etch. Each value is the energy of its equation's right side less the left, so a large positive one is a very unfavourable step. What isn't in square brackets is a gas. Each gas is the one written molecule, though some would condense or form dimers, as those of Al and Ga do strongly. Plane-wave PAW DFT, with no zero-point terms. Learned potentials proposed the structures, r²SCAN+rVV10 converged them, and any other method is a single point on those. RPBE has no dispersion term, so can put a state that dispersion binds, as it does a large adsorbed molecule, far too high. This sort of step hasn't been checked against measurements on surfaces."], "members": [{"member": "Ir(111) with an adatom", "note": "[Ir with 3 hfac] → [flat surface] + Ir(hfac)₃. A ligand's carbon atoms bond to the terrace. Its own record lists a doubt.", "r²SCAN+rVV10": 3.9, "rev-vdW-DF2": 2.58, "RPBE": -2.44}, {"member": "Mo(110) with an adatom", "note": "[Mo with 3 hfac] → [flat surface] + Mo(hfac)₃. A ligand's carbon atoms bond to the terrace. The surface has reduced one hfac or more, by their Bader charges. By a learned potential, the surface with 3 hfac on its Mo atom is metastable by about 5.5 eV. Its own record lists a doubt.", "r²SCAN+rVV10": 9.19, "rev-vdW-DF2": 8.21, "RPBE": 1.84}, {"member": "Rh(111) with an adatom", "note": "[Rh with 3 hfac] → [flat surface] + Rh(hfac)₃. A ligand's carbon atoms bond to the terrace. By a learned potential, the surface with 3 hfac on its Rh atom is metastable by about 0.3 eV. Its own record lists a doubt.", "r²SCAN+rVV10": 4.67, "rev-vdW-DF2": 3.16, "RPBE": -1.98}, {"member": "Ru(0001) with an adatom", "note": "[Ru with 3 hfac] → [flat surface] + Ru(hfac)₃. A ligand's carbon atoms bond to the terrace. The surface has reduced one hfac or more, by their Bader charges. Its own record lists a doubt.", "r²SCAN+rVV10": 5.69, "rev-vdW-DF2": 4.44, "RPBE": -1.07}], "agreement": {"margin": 0.03, "all methods but RPBE": {"on_each_member's_sign": {"agree": 4, "disagree": 0}, "on_each_pair's_order": {"agree": 6, "disagree": 0}}, "all methods": {"on_each_member's_sign": {"agree": 1, "disagree": 3}, "on_each_pair's_order": {"agree": 6, "disagree": 0}}, "rev-vdW-DF2 against r²SCAN+rVV10": {"on_each_member's_sign": {"agree": 4, "disagree": 0}, "on_each_pair's_order": {"agree": 6, "disagree": 0}, "mean_difference": -1.26, "mean_absolute_difference_as_percent_of_the_mean_size": 21.6, "mean_absolute_difference_in_changes_between_members_as_percent_of_their_mean_size": 9.8}, "RPBE against r²SCAN+rVV10": {"on_each_member's_sign": {"agree": 1, "disagree": 3}, "on_each_pair's_order": {"agree": 6, "disagree": 0}, "mean_difference": -6.78, "mean_absolute_difference_as_percent_of_the_mean_size": 115.6, "mean_absolute_difference_in_changes_between_members_as_percent_of_their_mean_size": 18.6}}}, {"quantity": "the energy of the whole removal from this site, in eV", "methods_and_checks": ["A model of a step in thermal atomic layer etching. Materials and reagents are varied systematically, so this pair needn't be a known or workable etch. Each value is the energy of its equation's right side less the left, so a large positive one is a very unfavourable step. What isn't in square brackets is a gas. Each gas is the one written molecule, though some would condense or form dimers, as those of Al and Ga do strongly. Plane-wave PAW DFT, with no zero-point terms. Learned potentials proposed the structures, r²SCAN+rVV10 converged them, and any other method is a single point on those. RPBE has no dispersion term, so can put a state that dispersion binds, as it does a large adsorbed molecule, far too high. This sort of step hasn't been checked against measurements on surfaces."], "members": [{"member": "Ir(111) with an adatom", "note": "[surface] + 3 Hhfac → [flat surface] + Ir(hfac)₃ + 1.5 H₂. Its own record lists a doubt.", "r²SCAN+rVV10": -1.28, "rev-vdW-DF2": -0.98, "RPBE": -0.2}, {"member": "Mo(110) with an adatom", "note": "[surface] + 3 Hhfac → [flat surface] + Mo(hfac)₃ + 1.5 H₂. Its own record lists a doubt.", "r²SCAN+rVV10": -2.31, "rev-vdW-DF2": -1.69, "RPBE": -1.19}, {"member": "Rh(111) with an adatom", "note": "[surface] + 3 Hhfac → [flat surface] + Rh(hfac)₃ + 1.5 H₂. Its own record lists a doubt.", "r²SCAN+rVV10": -1.37, "rev-vdW-DF2": -1.14, "RPBE": -0.24}, {"member": "Ru(0001) with an adatom", "note": "[surface] + 3 Hhfac → [flat surface] + Ru(hfac)₃ + 1.5 H₂. Its own record lists a doubt.", "r²SCAN+rVV10": -1.33, "rev-vdW-DF2": -1.01, "RPBE": -0.31}], "agreement": {"margin": 0.03, "all methods but RPBE": {"on_each_member's_sign": {"agree": 4, "disagree": 0}, "on_each_pair's_order": {"agree": 5, "disagree": 0, "too_close_to_tell": 1}}, "all methods": {"on_each_member's_sign": {"agree": 4, "disagree": 0}, "on_each_pair's_order": {"agree": 4, "disagree": 1, "too_close_to_tell": 1}}, "rev-vdW-DF2 against r²SCAN+rVV10": {"on_each_member's_sign": {"agree": 4, "disagree": 0}, "on_each_pair's_order": {"agree": 5, "disagree": 0, "too_close_to_tell": 1}, "mean_difference": 0.368, "mean_absolute_difference_as_percent_of_the_mean_size": 23.4, "mean_absolute_difference_in_changes_between_members_as_percent_of_their_mean_size": 38.0}, "RPBE against r²SCAN+rVV10": {"on_each_member's_sign": {"agree": 4, "disagree": 0}, "on_each_pair's_order": {"agree": 5, "disagree": 1}, "mean_difference": 1.09, "mean_absolute_difference_as_percent_of_the_mean_size": 69.2, "mean_absolute_difference_in_changes_between_members_as_percent_of_their_mean_size": 11.8}}}, {"quantity": "the energy of the whole removal from the bulk crystal, in eV", "methods_and_checks": ["A model of a step in thermal atomic layer etching. Materials and reagents are varied systematically, so this pair needn't be a known or workable etch. Each value is the energy of its equation's right side less the left, so a large positive one is a very unfavourable step. What isn't in square brackets is a gas. Each gas is the one written molecule, though some would condense or form dimers, as those of Al and Ga do strongly. Plane-wave PAW DFT, with no zero-point terms. Learned potentials proposed the structures, r²SCAN+rVV10 converged them, and any other method is a single point on those. RPBE has no dispersion term, so can put a state that dispersion binds, as it does a large adsorbed molecule, far too high. This sort of step hasn't been checked against measurements on surfaces."], "members": [{"member": "Ir(111) with an adatom", "note": "[Ir's share of the crystal] + 3 Hhfac → Ir(hfac)₃ + 1.5 H₂. It doesn't depend on the face. Its own record lists a doubt.", "r²SCAN+rVV10": 0.86, "rev-vdW-DF2": 1.0, "RPBE": 1.59}, {"member": "Mo(110) with an adatom", "note": "[Mo's share of the crystal] + 3 Hhfac → Mo(hfac)₃ + 1.5 H₂. It doesn't depend on the face. Its own record lists a doubt.", "r²SCAN+rVV10": -1.38, "rev-vdW-DF2": -0.81, "RPBE": -0.42}, {"member": "Rh(111) with an adatom", "note": "[Rh's share of the crystal] + 3 Hhfac → Rh(hfac)₃ + 1.5 H₂. It doesn't depend on the face. Its own record lists a doubt.", "r²SCAN+rVV10": 0.22, "rev-vdW-DF2": 0.48, "RPBE": 1.06}, {"member": "Ru(0001) with an adatom", "note": "[Ru's share of the crystal] + 3 Hhfac → Ru(hfac)₃ + 1.5 H₂. It doesn't depend on the face. Its own record lists a doubt.", "r²SCAN+rVV10": 0.41, "rev-vdW-DF2": 0.72, "RPBE": 1.28}], "agreement": {"margin": 0.03, "all methods but RPBE": {"on_each_member's_sign": {"agree": 4, "disagree": 0}, "on_each_pair's_order": {"agree": 6, "disagree": 0}}, "all methods": {"on_each_member's_sign": {"agree": 4, "disagree": 0}, "on_each_pair's_order": {"agree": 6, "disagree": 0}}, "rev-vdW-DF2 against r²SCAN+rVV10": {"on_each_member's_sign": {"agree": 4, "disagree": 0}, "on_each_pair's_order": {"agree": 6, "disagree": 0}, "mean_difference": 0.32, "mean_absolute_difference_as_percent_of_the_mean_size": 44.6, "mean_absolute_difference_in_changes_between_members_as_percent_of_their_mean_size": 19.4}, "RPBE against r²SCAN+rVV10": {"on_each_member's_sign": {"agree": 4, "disagree": 0}, "on_each_pair's_order": {"agree": 6, "disagree": 0}, "mean_difference": 0.85, "mean_absolute_difference_as_percent_of_the_mean_size": 118.5, "mean_absolute_difference_in_changes_between_members_as_percent_of_their_mean_size": 10.4}}}]}